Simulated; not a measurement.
{"series": "Local modes of B_Al–C_N in wurtzite AlN, by charge", "what_changes": "the charge", "about": "These values are gathered from the members' own records, and the series may have further members that aren't given here. A pair of members is compared in the methods that have both. The methods disagree on it if two put it in opposite orders, each by more than any stated margin, and it's otherwise too close to tell if one is within that margin. Signs are counted likewise. A percentage is null where the mean size is within the margin. Agreement between methods doesn't show that they're right.", "quantities": [{"quantity": "the harmonic wavenumber of the highest local vibrational mode of the defect's light atoms and their neighbours, in cm⁻¹", "methods_and_checks": ["Plane-wave PAW DFT in VASP, by finite displacements, in cells of 64 to 224 sites. Each method relaxes the defect itself, on one fixed lattice. A mode counts as local only outside the host's phonon bands, so a defect with none may still vibrate faster than one whose mode lies in a gap between them. Another method's value is for the mode that is highest in r²SCAN, though it may not be that method's own highest. It's r²SCAN's value times their ratio, which may be from a smaller cell or fewer k-points. A small v is a vacancy. For modes of heavier atoms, r²SCAN passed a check against 45 measured lines in semiconductors, with none in an oxide. It found no mode for one. Its harmonic values of the rest were 2.0% off on average and 9% at worst, and its changes between defects in one host were 8% off, with the right sign in 269 of the 270 that were over 3%. HSE06 was about 2% off, and PBEsol and RPBE 3 to 4% too low."], "members": [{"member": "-1", "note": "In r²SCAN it lies 3% above the host's phonon bands, but so near them that the longest longitudinal optical waves, which the cell lacks, may reach it. The light atom with the largest share is C (39%), which is nearest to B at 1.63 Å and Al at 1.94 Å.", "r²SCAN": 928.0, "HSE06": 935.0, "PBEsol": 918.0, "RPBE": 925.0}, {"member": "0", "note": "In r²SCAN no such mode was found."}, {"member": "+2", "note": "In r²SCAN it lies 31% above the host's phonon bands. The light atom with the largest share is B (60%), which is nearest to N at 1.51 Å and N at 1.51 Å.", "r²SCAN": 1181.0, "HSE06": 1202.0, "PBEsol": 1169.0, "RPBE": 1171.0}], "agreement": {"margin": 10.0, "all methods": {"on_each_member's_sign": {"agree": 2, "disagree": 0}, "on_each_pair's_order": {"agree": 1, "disagree": 0}}, "HSE06 against r²SCAN": {"on_each_member's_sign": {"agree": 2, "disagree": 0}, "on_each_pair's_order": {"agree": 1, "disagree": 0}, "mean_difference": 14.0, "mean_absolute_difference_as_percent_of_the_mean_size": 1.3, "mean_absolute_difference_in_changes_between_members_as_percent_of_their_mean_size": 5.5}, "PBEsol against r²SCAN": {"on_each_member's_sign": {"agree": 2, "disagree": 0}, "on_each_pair's_order": {"agree": 1, "disagree": 0}, "mean_difference": -11.0, "mean_absolute_difference_as_percent_of_the_mean_size": 1.0, "mean_absolute_difference_in_changes_between_members_as_percent_of_their_mean_size": 0.8}, "RPBE against r²SCAN": {"on_each_member's_sign": {"agree": 2, "disagree": 0}, "on_each_pair's_order": {"agree": 1, "disagree": 0}, "mean_difference": -6.5, "mean_absolute_difference_as_percent_of_the_mean_size": 0.6, "mean_absolute_difference_in_changes_between_members_as_percent_of_their_mean_size": 2.8}}}]}